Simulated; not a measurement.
{"property": "local vibrational modes of a defect", "host": "bixbyite In₂O₃", "formula": "In2O3", "defect": "P on a site of O", "symbol": "P_O", "charge": "+1", "space_group_of_the_host": "Ia-3", "series": ["Local modes of an atom on a site of O in bixbyite In₂O₃", "Local modes of P_O in bixbyite In₂O₃, by charge", "Local modes of P_O(+1) across hosts"], "method": "Every value is calculated by DFT, and not measured, in the plane-wave PAW program VASP 6.6.1, and is in the meta-GGA r²SCAN unless it's under another method's name. The cell has 80 sites, on the lattice of r²SCAN in our DFT code, with one mean-value k-point, a cutoff of 500 eV and the PAW files In_d, O_GW_new and P_GW. Its charge has a uniform background, and its forces no correction for that. Each run began with a rough one in PBEsol, from neutral atoms, whose mismatch in charge can set off a BRMIX warning there. The form and spin that it starts from were the lowest at this charge in HSE06, in a search of many sites, shapes and spins in our DFT code, in which this charge is stable for some Fermi levels. That leaves out states whose carrier spreads into the host's bands. Such a search misses a lower form in about 4% of cases. r²SCAN relaxed that start, and moved the light atom (P#1) by ±0.02 Å along three axes. The other force constants began as the perfect supercell's in r²SCAN, with guessed springs for new bonds. Those that a local mode needs were then calculated, by further moves along it, until at least 95% of it lay along calculated moves. That analysis is by our own code. To compare methods, the screened hybrid HSE06 and the GGAs PBEsol and RPBE were each set to relax the defect in that cell, and to move it there along the highest of those modes, up to three (only the highest of a degenerate set), allowing for a small change in their shape. All keep that one lattice. Each method's own would change its values. There is no dispersion term, spin–orbit coupling, temperature or zero-point expansion of the lattice.", "lab_check": "For modes of heavier atoms, r²SCAN passed a check against 45 measured lines in semiconductors, with none in an oxide. It found no mode for one. Its harmonic values of the rest were 2.0% off on average and 9% at worst, and its changes between defects in one host were 8% off, with the right sign in 269 of the 270 that were over 3%. HSE06 was about 2% off, and PBEsol and RPBE 3 to 4% too low. Over both H and heavier atoms, 45 isotope shifts were 4.6% off. Most of the measured lines were read in abstracts, reviews and tables, and no mode in a gap of the host's bands was among them.", "known_error": "In 95 defects in oxides, nitrides and other crystals with wide gaps, a cell of about twice this size changed local modes by 0.5% on average and 2.6% at most, but for one that relaxed otherwise. A 2×2×2 k-mesh changed those of about 120 defects by 0.2% on average and 3% at most. Harder PAW files at 950 eV changed 115 defects' modes by 0.5% on average and 7% at most. Moving every atom changed three defects' by at most 0.2%. A mode near a band's edge can count as local in one cell and not in another, and one can be missed if it's weakly localised, above all in a gap, or if it lies mostly on a displaced neighbour. Under 1,000 cm⁻¹ HSE06's values, which come from its forces, are now and then rough. ", "definitions": "A local mode here lies outside the perfect crystal's phonon bands (over 1% above their top, or in a gap and 2.5% clear of them), and has at least 30% of its kinetic energy on the light atoms and their neighbours. The defect's other atoms may have modes of their own, which are given apart, and only where they were calculated and lie over 2% above the bands. The point group is that of the atoms within about 3 Å of the defect, to 0.05 Å. Modes that it makes degenerate are given as one, at their mean, since the cell's shape and its k-points can split them, and can lower the point group too. Wavenumbers are harmonic unless they're called anharmonic, and are for each element's commonest isotope. Whether a mode shows in infrared absorption or Raman scattering isn't calculated. A light atom's force constants and own wavenumbers are with every other atom held, along its three principal axes, and aren't lines of a spectrum. Its quartiles are those of the wavenumbers among which its kinetic energy along that axis is shared once all atoms move. Inside the host's bands these are rough, since they rest mostly on the perfect crystal's force constants, and are no sharp lines. A small v is a vacancy.", "notes": ["The perfect host's force constants were calculated with the PAW file In_d_GW in place of In_d."], "structure_in_r²SCAN": {"shape": "One P lies 0.95 Å from a 4-fold site of O, with 1 O at 1.70 Å and 3 In at 2.34 to 2.53 Å.", "point_group": "C1", "atoms_Å": {"P#1": "0.000 0.000 0.000", "O#2": "-0.149 -1.154 -1.234", "In#3": "2.288 -0.364 -0.319", "In#4": "-1.199 -0.490 2.167", "In#5": "-1.255 2.194 -0.159"}, "largest_force_left_eV/Å": 0.007}, "electrons_in_r²SCAN": {"net_spin_μB": 0, "least_gap_within_one_spin_at_the_k_point_eV": 1.43, "energies_of_other_net_spins_above_it_unrelaxed_eV": {"2 μB": 1.54}}, "top_of_the_host's_phonon_bands_in_r²SCAN": "628 cm⁻¹, from the force constants of a perfect cell of 160 sites. Those lack the long-range field of the longest longitudinal optical waves, which may lie higher, or in a gap. Without that field a gap among the optical bands can also close, and a mode in it then isn't listed.", "local_modes": [{"r²SCAN_wavenumber_cm⁻¹": 745, "degeneracy": 1, "lies": "19% above the host's phonon bands", "motion": "It mainly stretches O#2–P#1.", "shares_of_its_kinetic_energy": {"O#2": 0.66, "P#1": 0.27}, "moves_for_a_longest_of_1": {"P#1": "0.02 0.31 0.33", "O#2": "-0.30 -0.65 -0.70"}, "changes_of_bonds_with_those_moves": {"P#1–O#2": 1.43, "P#1–In#4": -0.23, "P#1–In#5": -0.25}, "direction_of_P#1's_move": "4° from a ⟨110⟩ direction", "isotopes_in_r²SCAN": [{"change": "¹⁸O in place of ¹⁶O at O#2", "wavenumber_cm⁻¹": 718, "shift_cm⁻¹": -27.5}], "by_method_cm⁻¹": {"r²SCAN": 745, "HSE06": 782, "PBEsol": 731, "RPBE": 719}, "methods'_range_as_%_of_their_mean": 8.4}], "light_atoms_in_r²SCAN": [{"atom": "P#1", "neighbours_Å": {"O#2": 1.696, "In#3": 2.338, "In#4": 2.524, "In#5": 2.533}, "principal_axes": [{"axis": "-0.61 0.56 0.56", "force_constant_eV/Å²": 25.2, "own_wavenumber_cm⁻¹": 470, "quartiles_cm⁻¹": [230, 470, 510]}, {"axis": "0.79 0.38 0.48", "force_constant_eV/Å²": 20.3, "own_wavenumber_cm⁻¹": 422, "quartiles_cm⁻¹": [220, 410, 480]}, {"axis": "-0.06 -0.74 0.67", "force_constant_eV/Å²": 10.1, "own_wavenumber_cm⁻¹": 298, "quartiles_cm⁻¹": [270, 300, 330]}]}], "bonds_by_method_Å": {"P#1–O#2": {"r²SCAN": 1.696, "HSE06": 1.681, "PBEsol": 1.7, "RPBE": 1.715}}, "host_crystal": {"primitive_cell_Å": ["5.0785 5.0785 5.0785", "5.0785 -5.0785 -5.0785", "-5.0785 5.0785 -5.0785"], "supercell_matrices": {"80 sites": [[1, 0, 1], [0, 1, 1], [-1, -1, 0]]}}, "run_times": ["r²SCAN relaxation, force constants and local modes, in VASP, in the small cell (80 atoms): 2,299 s on 16 vCPUs (Intel Xeon).", "HSE06 relaxation and displacements, in VASP, in the small cell (80 atoms): 2,561 s on 32 vCPUs (Intel Xeon).", "PBEsol relaxation and displacements, in VASP, in the small cell (80 atoms): 312 s on 16 vCPUs (AMD EPYC).", "RPBE relaxation and displacements, in VASP, in the small cell (80 atoms): 372 s on 16 vCPUs (AMD EPYC).", "r²SCAN single point at another spin, in VASP, in the small cell (80 atoms): 201 s on 16 vCPUs (AMD EPYC)."]}